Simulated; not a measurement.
{"series": "Thermal ALD from MoCl5 and CH3OH", "what_changes": "the film or its face", "about": "These values are gathered from the members' own records, and the series may have further members that aren't given here. A pair of members is compared in the methods that have both. The methods disagree on it if two put it in opposite orders, each by more than any stated margin, and it's otherwise too close to tell if one is within that margin. Signs are counted likewise. A percentage is null where the mean size is within the margin. Agreement between methods doesn't show that they're right.", "quantities": [{"quantity": "the width of the film's window of self-limited growth up to 400 °C, in K (25 for each temperature in it)", "methods_and_checks": ["Our own mean-field simulations of thermal ALD on one face of the film, every 25 °C from 50 to 650 °C, with rate constants from plane-wave DFT: rev-vdW-DF2's structures and vibrations, and each functional's single points. Doses are 10 Pa of the precursor for 2 s and 100 Pa of each co-reactant for 10 s. optB88-vdW is close kin to rev-vdW-DF2, and RPBE has no dispersion, which can give a molecule a false barrier to landing. The model has only the film's own surface and buries free carbon only where a quantity says so, so it can miss the decomposition that ends a real window. It assumes that by-products never return, so that an uphill cycle can run, that a dose of Si or B limits itself, and that just one layer of a compound film can react in a cycle, and mixes freely. It also assumes that H and a co-reactant's own species don't crowd the precursor's, though in DFT's layers they do. Many windows rest on that, so a note gives rev-vdW-DF2's value with shared crowding where it differs. Each cycle has its own list of steps, whose choice can change a carbon-bearing precursor's growth hundreds of times, and decide whether there is any. A full layer can jam, since a step's products need their whole size in it, which can give a false lack of growth. Growth can be very sensitive to those sizes: making one residue 7% smaller cut one cycle's a hundredfold, and giving fragments that differ only in H their own sizes, in place of one, moved some onsets by over 200 K, in several functionals alike. Growth counts as the film's where it's near its composition, the precursor doesn't go on depositing with its residues, and no one foreign solid stays favoured, with over one atom a nm² of its foreign elements on the face, through all the doses (in unlimited growth, the precursor's) of the last cycle, or of most of the last ones where they swing. One usually is after some dose, so a real film may be impure. Growth doesn't count as self-limited where a longer dose of the precursor, or of a co-reactant with Al or Zn, was found to raise the deposit steeply, to several layers. All four functionals put every checked deposition from a halide, a carbonyl or RuO4 too far uphill, by about half of its enthalpy's mean size, so a lack of growth, or etching, may be false even where they agree. This model missed our pass mark against published processes (70% of each outcome right, and temperatures within 50 K, better than guessing their median and 75% in order). So did an earlier version, whose cases guided its changes. It ran at its own doses, on flat faces, and is fitted to no case, but wasn't built blind to any. Growth counted, self-limited or not, at any temperature that the paper tried, unless one foreign solid stayed favoured. The figures are rev-vdW-DF2's. Its new cases are too few for a pass. Of 6 processes that grew the metal, it grew it in 3, but all of those are just old cases with one more dose. In 6 that grew an oxide or a nitride, it grew no metal, but nothing else either. For 7 precursors, its temperatures of decomposition were a mean 219 K from the published ones (42% of the absolute temperature; +162 K with its sign), or 120 K (23%; +40 K) if their carbon can become graphite, against 85 K for guessing their median. Many of the published ones are only upper bounds, and one is disputed. On the old cases, which are no test of the changes, it grew the metal in 19 of the 24 that did (RPBE in 4, and rev-vdW-DF2 in 2 if every adsorbate crowds every other), and wrongly in 3 of the 11 that didn't. It was off by 78 K (16%; +58 K) in 18 lowest reported temperatures of growth, against 47 K for guessing, and by 267 K (50%; +255 K) in 8 of decomposition, or 126 K (24%; +37 K) with graphite, against 86 K. Temperatures outside 50 to 650 °C count as those ends, and without graphite 9 of the 15 precursors didn't decompose below 650 °C. Most of the processes that grew the metal burn the ligands of Ru, Rh or Ir, and none confirms the model's growth from a chloride, or of a silicide or an aluminide. The model also missed our pass mark on published processes for Co, Cu, Ni, Pt, W and four nitrides, with no silicide or aluminide among them. They were listed beforehand, but the model was then changed after runs on closely related cycles, and a few weren't calculated. In rev-vdW-DF2 it grew the metal in 13 of 15 that did (7 if every adsorbate crowds every other, and 4 in RPBE), though two of those were only a Cu precursor's own decomposition. The count stayed at 13 until more of nitrogen's steps were added, which made it 14, but that came after these results had been seen, so the gain is no test. It grew the metal in just 2 of 12 more that had been set aside as poorer tests. It grew a conducting nitride in 2 of 10 that did, and only from 450 °C. Of 28 that gave an oxide, another nitride or nothing, it wrongly grew the conductor in 11 (4 with that crowding), and nothing in 14. With O₂ or O₃ as the only co-reactant, all 12 processes of Co, Cu, Ni and W really gave oxides, but it gave the metal in 7. It was off by a mean 122 K (23% of the absolute temperature; +89 K with its sign) in 11 lowest reported temperatures of growth, most of all on the nitrides, against 79 K for guessing their median. In 11 temperatures of decomposition, many only bounds and none on Cu or Ni, it was off by 264 K (51%; +264 K), or 135 K (26%; +84 K) with graphite, against 66 K. Those figures count as 650 °C the 2 that didn't grow below that, and the 7 that didn't decompose (1 with graphite)."], "members": [{"member": "Mo(110)", "note": "MoCl4 leaves as fast as its vapour pressure in the model allows at 50 °C in optB88-vdW. That rate is an upper bound, and the pressure can be several powers of ten off, so any etching, onset or end of growth there is unsure. Up to 400 °C the film is etched as MoCl4 in only some functionals (400 °C in RPBE), so that may be their error.", "rev-vdW-DF2": 0.0, "r²SCAN+rVV10": 0.0, "optB88-vdW": 0.0, "RPBE": 0.0}, {"member": "Mo(111)", "note": "Near or below the simulated amounts of Cl*, DFT's layers rebuild the face or react, so their saturation is unsure, and a real face may go on reacting.", "rev-vdW-DF2": 0.0, "r²SCAN+rVV10": 0.0, "optB88-vdW": 0.0, "RPBE": 0.0}, {"member": "Mo(321)", "note": "In the model all sites are alike, and each fragment and top has the best place that was found, so on this face every site can act as the step's edge, and the terraces have no paths of their own. Up to 400 °C the film is etched as MoCl4 in only some functionals (400 °C in optB88-vdW; 250 to 400 °C in RPBE), so that may be their error.", "rev-vdW-DF2": 0.0, "r²SCAN+rVV10": 0.0, "optB88-vdW": 0.0, "RPBE": 0.0}], "agreement": {"margin": 25.0, "all methods but RPBE": {"on_each_member's_sign": {"agree": 0, "disagree": 0, "too_close_to_tell": 3}, "on_each_pair's_order": {"agree": 0, "disagree": 0, "too_close_to_tell": 3}}, "all methods": {"on_each_member's_sign": {"agree": 0, "disagree": 0, "too_close_to_tell": 3}, "on_each_pair's_order": {"agree": 0, "disagree": 0, "too_close_to_tell": 3}}, "r²SCAN+rVV10 against rev-vdW-DF2": {"on_each_member's_sign": {"agree": 0, "disagree": 0, "too_close_to_tell": 3}, "on_each_pair's_order": {"agree": 0, "disagree": 0, "too_close_to_tell": 3}, "mean_difference": 0.0, "mean_absolute_difference_as_percent_of_the_mean_size": null, "mean_absolute_difference_in_changes_between_members_as_percent_of_their_mean_size": null}, "optB88-vdW against rev-vdW-DF2": {"on_each_member's_sign": {"agree": 0, "disagree": 0, "too_close_to_tell": 3}, "on_each_pair's_order": {"agree": 0, "disagree": 0, "too_close_to_tell": 3}, "mean_difference": 0.0, "mean_absolute_difference_as_percent_of_the_mean_size": null, "mean_absolute_difference_in_changes_between_members_as_percent_of_their_mean_size": null}, "RPBE against rev-vdW-DF2": {"on_each_member's_sign": {"agree": 0, "disagree": 0, "too_close_to_tell": 3}, "on_each_pair's_order": {"agree": 0, "disagree": 0, "too_close_to_tell": 3}, "mean_difference": 0.0, "mean_absolute_difference_as_percent_of_the_mean_size": null, "mean_absolute_difference_in_changes_between_members_as_percent_of_their_mean_size": null}}}]}